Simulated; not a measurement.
{"reaction": "PtF6 + SiH2 → Pt(SiH2F)F5", "what": "Insertion in the gas: SiH2 inserts into the Pt–F bond.", "about": "One reaction of two uncharged molecules in the gas. The first is a precursor for atomic layer or chemical vapour deposition, a fragment of one or the product of its earlier exchanges, and the other a co-reactant, etchant, by-product or radical that it may meet. Such reactions run where doses overlap, and are only analogues of those on a surface. The reaction was listed by rule, so the same pair may react faster in another way, and its molecules may never have been made. Each is taken as a monomer, though some, such as BH3 and many of Al's, dimerise. Formulas show which atoms are joined, and no multiple bonds.", "method": {"program": "PySCF 2.15.1, in Gaussian basis sets with density fitting. Elements beyond Kr have scalar-relativistic core potentials, and lighter ones no relativity.", "search": "The learned potential OrbMol-v2 searched each molecule's shapes, conformers and spins. It sought the path from random guesses with the bonds half made, and by drawing the free molecules together, and followed each saddle down on both sides. Isomers of one complex are taken to interconvert freely.", "structures": "The lowest few forms of each molecule and the lowest path's saddles were relaxed in ωB97X-D3(BJ), in def2-TZVP with def2-SVP on C and H. So were that path's intermediates, and the reactants' complex and the deepest one where the potential binds them by over 34 kJ/mol, in one whole spin. That functional also gave the harmonic vibrations (by finite differences), the dipoles, the Mayer bond orders and the Hirshfeld charges, whose free atoms are spherical, spin-restricted Hartree–Fock ones."}, "no_result": "No minimum was found in which Pt(SiH2F)F5 stays as it's written. In ωB97X-D3(BJ) the lowest of its 9 starts relaxed to a form in which a new F–Si bond has formed. So no path was sought.", "run_times": ["search over shapes, conformers and spins, with the learned potential OrbMol-v2, 3 runs (3 to 10 atoms): 13 to 89 s each on 4 vCPUs (AMD EPYC, Intel Xeon).", "ωB97X-D3(BJ) relaxations and vibrations, and single points in four functionals, in PySCF (7 atoms): 4,288 s on 16 vCPUs (AMD EPYC).", "ωB97X-D3(BJ) relaxations and vibrations, and single points in four functionals, in PySCF (3 atoms): 13 s on 4 vCPUs (AMD EPYC).", "ωB97X-D3(BJ) relaxations and vibrations, and single points in four functionals, in PySCF (10 atoms): 8,175 s on 8 vCPUs (Intel Xeon)."]}